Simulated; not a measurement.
{"property": "segregation of a dopant, solute or vacancy to a planar fault", "host": "InAs", "host_structure": "zinc-blende", "fault": "coherent twin boundary on (1 1 1)", "guest": "interstitial Cu, at a charge of +1", "series": ["Interstitials at the coherent twin boundary on (1 1 1) in zinc-blende InAs"], "definition": "A segregation energy is that of the cell with the guest at a site, less that with it at the reference, 6.9 Å from the fault's middle. A negative one means that the fault binds the guest. The twin is a rotated one, which keeps the crystal's polarity. The cell has a uniform background of opposite charge, and no free carriers. The record is for this charge alone, which needn't be the stable one. The fault is polar: in r²SCAN an electron's potential energy steps by +0.012 eV across it, as the height rises towards the cation face. So a positive guest lies 0.012 eV higher anywhere below the fault, until free carriers screen the step. Its energies are shifted to count from the crystal on the other side, with the repeated cell's own field taken out. Every method takes r²SCAN's step, so they agree more than they otherwise would.", "method": "r²SCAN, with plane waves and PAW, in a fixed periodic cell of 240 sites, in which the faults lie 18 Å apart and the guest 15.0 Å from its images. The learned potential PET-MAD, which knows no charge, relaxed 25 starts, in the empty spheres and bonds near the fault and far from it. r²SCAN relaxed every atom from 20 starts, among them the potential's lowest forms, shaken and without symmetry. The plane waves faded out smoothly about a cutoff of 450 eV, with Gaussian smearing of 0.01 eV, and energies are taken to zero width. The k-mesh was 2×2×1, shifted off Γ. The DFT code's search for lower electronic states ran on each final structure, and included magnetic ones. HSE06 and PBEsol repeated the main sites as single points on r²SCAN's structures, at 360 and 360 eV. The structures were scaled by 0.996 for PBEsol, which brings the pure host to that functional's own volume. There is no spin–orbit coupling, and no vibration or temperature. Neighbours are listed out to 3.23 Å, or to 1.22 times the nearest one's distance if that is more.", "known_errors": "No segregation energy has been checked against a measurement. Wider or longer cells moved ten guests' energies by 0.003 eV (3%) on average, and at most by 0.019. A search with about three times the starts, and harder shakes, changed one of 32 cases drawn at random by over 0.01 eV: an interstitial H, by 0.08. None of those guests had a lone pair.", "segregation_energy_on_the_lowest_site_found_in_the_fault's_own_layers_eV": {"r2SCAN": -0.021, "HSE06": 0.001, "PBEsol": -0.018}, "agreement": "A method is within 0.01 of zero, so the sign is unsure. They span 0.022, or 165% of their mean size.", "sites": [{"height_ang": 0.03, "segregation_energy_eV": {"r2SCAN": 0.035}, "r2SCAN": {"neighbours_ang": "1 As at 2.441, 2 As at 2.500, 1 In at 2.624, 2 In at 2.722", "bader_charge_e": 0.17, "gap_on_a_mesh_that_misses_the_band_edges_eV": 1.12}}, {"height_ang": 1.44, "segregation_energy_eV": {"r2SCAN": -0.021, "HSE06": 0.001, "PBEsol": -0.018}, "r2SCAN": {"neighbours_ang": "3 As at 2.477, 3 In at 2.752", "bader_charge_e": 0.18, "gap_on_a_mesh_that_misses_the_band_edges_eV": 1.1}}, {"height_ang": -2.19, "segregation_energy_eV": {"r2SCAN": 0.001}, "r2SCAN": {"neighbours_ang": "3 As at 2.482, 3 In at 2.770", "bader_charge_e": 0.2, "gap_on_a_mesh_that_misses_the_band_edges_eV": 1.11}}, {"height_ang": -3.13, "segregation_energy_eV": {"r2SCAN": 0.04}, "r2SCAN": {"neighbours_ang": "1 As at 2.589, 3 As at 2.620, 3 In at 3.102, 3 In at 3.147", "bader_charge_e": 0.28, "gap_on_a_mesh_that_misses_the_band_edges_eV": 1.12}}, {"height_ang": 3.67, "segregation_energy_eV": {"r2SCAN": -0.008}, "r2SCAN": {"neighbours_ang": "3 As at 2.484, 3 In at 2.771", "bader_charge_e": 0.2, "gap_on_a_mesh_that_misses_the_band_edges_eV": 1.12}}, {"height_ang": 3.95, "segregation_energy_eV": {"r2SCAN": 0.036}, "r2SCAN": {"neighbours_ang": "1 As at 2.598, 3 As at 2.618, 3 In at 3.111, 3 In at 3.132", "bader_charge_e": 0.28, "gap_on_a_mesh_that_misses_the_band_edges_eV": 1.12}}, {"height_ang": 4.84, "segregation_energy_eV": {"r2SCAN": 0.004}, "r2SCAN": {"neighbours_ang": "3 As at 2.483, 3 In at 2.775", "bader_charge_e": 0.2, "gap_on_a_mesh_that_misses_the_band_edges_eV": 1.11}}, {"height_ang": -5.73, "segregation_energy_eV": {"r2SCAN": 0.022}, "r2SCAN": {"neighbours_ang": "3 As at 2.483, 3 In at 2.772", "bader_charge_e": 0.2, "gap_on_a_mesh_that_misses_the_band_edges_eV": 1.1}}, {"height_ang": -6.65, "segregation_energy_eV": {"r2SCAN": 0.057}, "r2SCAN": {"neighbours_ang": "1 As at 2.590, 1 As at 2.617, 1 As at 2.622, 1 As at 2.627, 2 In at 3.101, 1 In at 3.107, 2 In at 3.139, 1 In at 3.145", "bader_charge_e": 0.28, "gap_on_a_mesh_that_misses_the_band_edges_eV": 1.12}}, {"height_ang": -6.92, "role": "the reference", "stands_at_eV": 0.012, "r2SCAN": {"neighbours_ang": "3 As at 2.484, 3 In at 2.772", "bader_charge_e": 0.2, "gap_on_a_mesh_that_misses_the_band_edges_eV": 1.12}}], "clean_fault_r2SCAN": {"energy_mJ_per_m2": 13.7, "expansion_along_the_normal_ang": 0.008, "volume_for_each_site_ang3": 28.51}, "perfect_crystal_r2SCAN": {"space_group": "F-43m (216)", "unstrained_cell_to_which_the_indices_refer": {"a_ang": 6.109, "b_ang": 6.109, "c_ang": 6.109, "alpha": 90.0, "beta": 90.0, "gamma": 90.0}, "bulk_modulus_at_fixed_shape_and_sites_GPa": 57, "unstrained_gap_eV": 0.09}, "structures_r2SCAN": {"about": "The atoms are those nearest the guest, in Å from it, with z along the fault's normal.", "cell_ang": [[12.959, -7.482, 0.0], [0.0, 14.964, 0.0], [0.0, 0.0, 35.287]], "at_a_height_of_1.44_ang": ["Cu 0.000 0.000 0.000", "As 2.141 1.236 -0.132", "As 0.000 -2.474 -0.132", "As -2.142 1.237 -0.132", "In -2.273 -1.313 0.827", "In 2.272 -1.313 0.827", "In -0.001 2.624 0.827", "In 2.161 1.247 -2.808", "In 0.000 -2.495 -2.808", "In -2.160 1.247 -2.808", "As -2.172 -1.254 3.448", "As 2.172 -1.254 3.448", "As 0.000 2.508 3.448", "In -0.001 -0.001 4.296", "As -2.162 -1.248 -3.673", "As 2.162 -1.248 -3.674", "As 0.000 2.496 -3.674"], "at_the_reference": ["Cu 0.000 0.000 0.000", "As -0.730 -0.422 -2.335", "As -0.733 2.061 1.179", "As 1.418 -1.666 1.179", "In -0.746 2.180 -1.540", "In 1.515 -1.737 -1.540", "In 1.511 0.872 2.157", "As -2.888 -1.668 1.183", "In -2.911 -1.681 -1.464", "In -2.914 0.821 2.083", "In -0.745 -2.935 2.083", "As 3.623 2.091 1.180", "As 1.455 3.346 -2.367", "As 3.626 -0.413 -2.367", "In 3.591 2.073 -1.465"]}, "run_times": ["r²SCAN relaxation of the perfect crystal, in the DFT code (2 atoms): 10 s on 8 vCPUs (AMD EPYC).", "r²SCAN relaxation of a fault, with single points of it and of the perfect crystal, in the DFT code, 2 runs (20 to 40 atoms): 141 to 866 s each on 16 vCPUs (AMD EPYC, Intel Xeon).", "a search of a guest's sites and forms on the learned potential PET-MAD (240 atoms): 179 s on 16 vCPUs (AMD EPYC).", "r²SCAN runs of the wide cell without a guest, in the DFT code, 2 runs (240 atoms): 142 to 528 s each on 16 vCPUs (AMD EPYC, AMD EPYC 9755).", "r²SCAN relaxation and single point of a guest at one site, in the DFT code, 17 runs (241 atoms): 706 to 4,234 s each on 32 vCPUs (AMD EPYC, Intel Xeon).", "r²SCAN relaxation and single point of a guest at one site, in the DFT code, 3 runs (241 atoms): 50 to 53 s each on one H100.", "HSE06 single points on r²SCAN's structures, in the DFT code (241 atoms): 2,870 s on 32 vCPUs (AMD EPYC).", "PBEsol search for the perfect crystal's volume, in the DFT code (2 atoms): 4 s on 8 vCPUs (AMD EPYC).", "PBEsol single points on r²SCAN's structures, in the DFT code, 2 runs (241 atoms): 615 to 817 s each on 32 vCPUs (Intel Xeon)."]}